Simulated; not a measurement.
{"series": "On bare rutile SnO₂(110), HL hands one L to one Sn atom, while the rest of it bonds to an O atom", "what_changes": "the ligand L", "about": "These values are gathered from the members' own records, and the series may have further members that aren't given here. A pair of members is compared in the methods that have both. The methods disagree on it if two put it in opposite orders, each by more than any stated margin, and it's otherwise too close to tell if one is within that margin. Signs are counted likewise. A percentage is null where the mean size is within the margin. Agreement between methods doesn't show that they're right.", "quantities": [{"quantity": "the barrier from the lowest earlier minimum on the surface to the saddle, in eV", "methods_and_checks": ["A model of a step in thermal atomic layer etching. Materials and reagents are varied systematically, so this pair needn't be a known or workable etch. A star marks what is bound to the surface. Each gas is the one written molecule, though some would condense or form dimers, as those of Al and Ga do strongly. Plane-wave PAW DFT on slabs in the DFT code, with no zero-point terms. A learned potential proposed the structures, r²SCAN+rVV10 converged them, and any other method is a single point on those. This sort of step hasn't been checked against measurements on surfaces. RPBE has no dispersion term, so can put a state that dispersion binds, as it does a large adsorbed molecule, far too high. The methods' agreement is therefore also counted without it. A search with twice the effort and another seed led DFT to a highest saddle or a product over 0.1 eV lower in 8 of 28 repeated cases (by up to 1.19 eV), and to another sort of outcome in 3. On bare oxides alone, it found a lower one in 4 of 7."], "members": [{"member": "acac", "note": "O* + Hacac → O–H* + acac*. acac is acetylacetonate. H goes to a bridging O that isn't bonded to that Sn atom. The path starts with the molecule's hydrogen bond already open. The gap all but closes on the way. A path with no barrier was found."}, {"member": "acnac", "note": "O* + Hacnac → O–H* + acnac*. acnac is 4-iminopent-2-en-2-olate. H goes to a bridging O that isn't bonded to that Sn atom. Its own record lists a doubt.", "r²SCAN+rVV10": 0.28, "HSE06-D3(BJ)": 0.26, "rev-vdW-DF2": 0.24, "RPBE": 0.23}, {"member": "hfac", "note": "O* + Hhfac → O–H* + hfac*. hfac is hexafluoroacetylacetonate. H goes to a bridging O that isn't bonded to that Sn atom. Its own record lists a doubt.", "r²SCAN+rVV10": 0.21, "HSE06-D3(BJ)": 0.15, "rev-vdW-DF2": 0.22, "RPBE": 0.15, "ωB97M-V": 0.1}, {"member": "tfac", "note": "O* + Htfac → O–H* + tfac*. tfac is trifluoroacetylacetonate. H goes to a bridging O that isn't bonded to that Sn atom. The path starts with the molecule's hydrogen bond already open. A path with no barrier was found."}], "agreement": {"margin": 0.03, "all methods but RPBE": {"on_each_member's_sign": {"agree": 2, "disagree": 0}, "on_each_pair's_order": {"agree": 0, "disagree": 0, "too_close_to_tell": 1}}, "all methods": {"on_each_member's_sign": {"agree": 2, "disagree": 0}, "on_each_pair's_order": {"agree": 0, "disagree": 0, "too_close_to_tell": 1}}, "HSE06-D3(BJ) against r²SCAN+rVV10": {"on_each_member's_sign": {"agree": 2, "disagree": 0}, "on_each_pair's_order": {"agree": 1, "disagree": 0}, "mean_difference": -0.04, "mean_absolute_difference_as_percent_of_the_mean_size": 16.3, "mean_absolute_difference_in_changes_between_members_as_percent_of_their_mean_size": 57.1}, "rev-vdW-DF2 against r²SCAN+rVV10": {"on_each_member's_sign": {"agree": 2, "disagree": 0}, "on_each_pair's_order": {"agree": 0, "disagree": 0, "too_close_to_tell": 1}, "mean_difference": -0.015, "mean_absolute_difference_as_percent_of_the_mean_size": 10.2, "mean_absolute_difference_in_changes_between_members_as_percent_of_their_mean_size": 71.4}, "RPBE against r²SCAN+rVV10": {"on_each_member's_sign": {"agree": 2, "disagree": 0}, "on_each_pair's_order": {"agree": 1, "disagree": 0}, "mean_difference": -0.055, "mean_absolute_difference_as_percent_of_the_mean_size": 22.4, "mean_absolute_difference_in_changes_between_members_as_percent_of_their_mean_size": 14.3}}}, {"quantity": "the largest rise on the whole way from the reactants to the products, any desorption included, in eV", "methods_and_checks": ["A model of a step in thermal atomic layer etching. Materials and reagents are varied systematically, so this pair needn't be a known or workable etch. A star marks what is bound to the surface. Each gas is the one written molecule, though some would condense or form dimers, as those of Al and Ga do strongly. Plane-wave PAW DFT on slabs in the DFT code, with no zero-point terms. A learned potential proposed the structures, r²SCAN+rVV10 converged them, and any other method is a single point on those. This sort of step hasn't been checked against measurements on surfaces. RPBE has no dispersion term, so can put a state that dispersion binds, as it does a large adsorbed molecule, far too high. The methods' agreement is therefore also counted without it. A search with twice the effort and another seed led DFT to a highest saddle or a product over 0.1 eV lower in 8 of 28 repeated cases (by up to 1.19 eV), and to another sort of outcome in 3. On bare oxides alone, it found a lower one in 4 of 7."], "members": [{"member": "acac", "note": "O* + Hacac → O–H* + acac*. acac is acetylacetonate. H goes to a bridging O that isn't bonded to that Sn atom. The path starts with the molecule's hydrogen bond already open. The gap all but closes on the way. A path with no barrier was found. The rise from the adsorbed complex is unknown."}, {"member": "acnac", "note": "O* + Hacnac → O–H* + acnac*. acnac is 4-iminopent-2-en-2-olate. H goes to a bridging O that isn't bonded to that Sn atom. Its own record lists a doubt.", "r²SCAN+rVV10": 0.28, "HSE06-D3(BJ)": 0.26, "rev-vdW-DF2": 0.24, "RPBE": 0.23}, {"member": "hfac", "note": "O* + Hhfac → O–H* + hfac*. hfac is hexafluoroacetylacetonate. H goes to a bridging O that isn't bonded to that Sn atom. Its own record lists a doubt.", "r²SCAN+rVV10": 0.21, "HSE06-D3(BJ)": 0.15, "rev-vdW-DF2": 0.22, "RPBE": 0.55, "ωB97M-V": 0.1}, {"member": "tfac", "note": "O* + Htfac → O–H* + tfac*. tfac is trifluoroacetylacetonate. H goes to a bridging O that isn't bonded to that Sn atom. The path starts with the molecule's hydrogen bond already open. A path with no barrier was found. The rise from the adsorbed complex is unknown."}], "agreement": {"margin": 0.03, "all methods but RPBE": {"on_each_member's_sign": {"agree": 2, "disagree": 0}, "on_each_pair's_order": {"agree": 0, "disagree": 0, "too_close_to_tell": 1}}, "all methods": {"on_each_member's_sign": {"agree": 2, "disagree": 0}, "on_each_pair's_order": {"agree": 0, "disagree": 1}}, "HSE06-D3(BJ) against r²SCAN+rVV10": {"on_each_member's_sign": {"agree": 2, "disagree": 0}, "on_each_pair's_order": {"agree": 1, "disagree": 0}, "mean_difference": -0.04, "mean_absolute_difference_as_percent_of_the_mean_size": 16.3, "mean_absolute_difference_in_changes_between_members_as_percent_of_their_mean_size": 57.1}, "rev-vdW-DF2 against r²SCAN+rVV10": {"on_each_member's_sign": {"agree": 2, "disagree": 0}, "on_each_pair's_order": {"agree": 0, "disagree": 0, "too_close_to_tell": 1}, "mean_difference": -0.015, "mean_absolute_difference_as_percent_of_the_mean_size": 10.2, "mean_absolute_difference_in_changes_between_members_as_percent_of_their_mean_size": 71.4}, "RPBE against r²SCAN+rVV10": {"on_each_member's_sign": {"agree": 2, "disagree": 0}, "on_each_pair's_order": {"agree": 0, "disagree": 1}, "mean_difference": 0.145, "mean_absolute_difference_as_percent_of_the_mean_size": 79.6, "mean_absolute_difference_in_changes_between_members_as_percent_of_their_mean_size": 557.1}}}, {"quantity": "the saddle's energy from the gas, in eV", "methods_and_checks": ["A model of a step in thermal atomic layer etching. Materials and reagents are varied systematically, so this pair needn't be a known or workable etch. A star marks what is bound to the surface. Each gas is the one written molecule, though some would condense or form dimers, as those of Al and Ga do strongly. Plane-wave PAW DFT on slabs in the DFT code, with no zero-point terms. A learned potential proposed the structures, r²SCAN+rVV10 converged them, and any other method is a single point on those. This sort of step hasn't been checked against measurements on surfaces. RPBE has no dispersion term, so can put a state that dispersion binds, as it does a large adsorbed molecule, far too high. The methods' agreement is therefore also counted without it. A search with twice the effort and another seed led DFT to a highest saddle or a product over 0.1 eV lower in 8 of 28 repeated cases (by up to 1.19 eV), and to another sort of outcome in 3. On bare oxides alone, it found a lower one in 4 of 7."], "members": [{"member": "acac", "note": "O* + Hacac → O–H* + acac*. acac is acetylacetonate. H goes to a bridging O that isn't bonded to that Sn atom. The path starts with the molecule's hydrogen bond already open. The gap all but closes on the way. A path with no barrier was found."}, {"member": "acnac", "note": "O* + Hacnac → O–H* + acnac*. acnac is 4-iminopent-2-en-2-olate. H goes to a bridging O that isn't bonded to that Sn atom. Its own record lists a doubt.", "r²SCAN+rVV10": -2.5, "HSE06-D3(BJ)": -2.42, "rev-vdW-DF2": -2.02, "RPBE": -0.41}, {"member": "hfac", "note": "O* + Hhfac → O–H* + hfac*. hfac is hexafluoroacetylacetonate. H goes to a bridging O that isn't bonded to that Sn atom. Its own record lists a doubt.", "r²SCAN+rVV10": -1.54, "HSE06-D3(BJ)": -1.32, "rev-vdW-DF2": -1.02, "RPBE": 0.55, "ωB97M-V": -1.72}, {"member": "tfac", "note": "O* + Htfac → O–H* + tfac*. tfac is trifluoroacetylacetonate. H goes to a bridging O that isn't bonded to that Sn atom. The path starts with the molecule's hydrogen bond already open. A path with no barrier was found."}], "agreement": {"margin": 0.03, "all methods but RPBE": {"on_each_member's_sign": {"agree": 2, "disagree": 0}, "on_each_pair's_order": {"agree": 1, "disagree": 0}}, "all methods": {"on_each_member's_sign": {"agree": 1, "disagree": 1}, "on_each_pair's_order": {"agree": 1, "disagree": 0}}, "HSE06-D3(BJ) against r²SCAN+rVV10": {"on_each_member's_sign": {"agree": 2, "disagree": 0}, "on_each_pair's_order": {"agree": 1, "disagree": 0}, "mean_difference": 0.15, "mean_absolute_difference_as_percent_of_the_mean_size": 7.4, "mean_absolute_difference_in_changes_between_members_as_percent_of_their_mean_size": 14.6}, "rev-vdW-DF2 against r²SCAN+rVV10": {"on_each_member's_sign": {"agree": 2, "disagree": 0}, "on_each_pair's_order": {"agree": 1, "disagree": 0}, "mean_difference": 0.5, "mean_absolute_difference_as_percent_of_the_mean_size": 24.8, "mean_absolute_difference_in_changes_between_members_as_percent_of_their_mean_size": 4.2}, "RPBE against r²SCAN+rVV10": {"on_each_member's_sign": {"agree": 1, "disagree": 1}, "on_each_pair's_order": {"agree": 1, "disagree": 0}, "mean_difference": 2.09, "mean_absolute_difference_as_percent_of_the_mean_size": 103.5, "mean_absolute_difference_in_changes_between_members_as_percent_of_their_mean_size": 0.0}}}, {"quantity": "the adsorption energy, in eV", "methods_and_checks": ["A model of a step in thermal atomic layer etching. Materials and reagents are varied systematically, so this pair needn't be a known or workable etch. A star marks what is bound to the surface. Each gas is the one written molecule, though some would condense or form dimers, as those of Al and Ga do strongly. Plane-wave PAW DFT on slabs in the DFT code, with no zero-point terms. A learned potential proposed the structures, r²SCAN+rVV10 converged them, and any other method is a single point on those. This sort of step hasn't been checked against measurements on surfaces. RPBE has no dispersion term, so can put a state that dispersion binds, as it does a large adsorbed molecule, far too high. The methods' agreement is therefore also counted without it. A search with twice the effort and another seed led DFT to a highest saddle or a product over 0.1 eV lower in 8 of 28 repeated cases (by up to 1.19 eV), and to another sort of outcome in 3. On bare oxides alone, it found a lower one in 4 of 7."], "members": [{"member": "acac", "note": "O* + Hacac → O–H* + acac*. acac is acetylacetonate. The gap all but closes on the way. Its own record lists a doubt.", "r²SCAN+rVV10": -2.22, "HSE06-D3(BJ)": -2.09, "rev-vdW-DF2": -1.74, "RPBE": -0.22, "ωB97M-V": -2.36}, {"member": "acnac", "note": "O* + Hacnac → O–H* + acnac*. acnac is 4-iminopent-2-en-2-olate. Its own record lists a doubt.", "r²SCAN+rVV10": -2.78, "HSE06-D3(BJ)": -2.68, "rev-vdW-DF2": -2.26, "RPBE": -0.64}, {"member": "hfac", "note": "O* + Hhfac → O–H* + hfac*. hfac is hexafluoroacetylacetonate. Its own record lists a doubt. ", "r²SCAN+rVV10": -1.75, "HSE06-D3(BJ)": -1.47, "rev-vdW-DF2": -1.24, "RPBE": 0.4, "ωB97M-V": -1.82}, {"member": "tfac", "note": "O* + Htfac → O–H* + tfac*. tfac is trifluoroacetylacetonate. Its own record lists a doubt.", "r²SCAN+rVV10": -1.95, "HSE06-D3(BJ)": -1.75, "rev-vdW-DF2": -1.46, "RPBE": 0.11, "ωB97M-V": -2.07}], "agreement": {"margin": 0.03, "all methods but RPBE": {"on_each_member's_sign": {"agree": 4, "disagree": 0}, "on_each_pair's_order": {"agree": 6, "disagree": 0}}, "all methods": {"on_each_member's_sign": {"agree": 2, "disagree": 2}, "on_each_pair's_order": {"agree": 6, "disagree": 0}}, "HSE06-D3(BJ) against r²SCAN+rVV10": {"on_each_member's_sign": {"agree": 4, "disagree": 0}, "on_each_pair's_order": {"agree": 6, "disagree": 0}, "mean_difference": 0.177, "mean_absolute_difference_as_percent_of_the_mean_size": 8.2, "mean_absolute_difference_in_changes_between_members_as_percent_of_their_mean_size": 18.2}, "rev-vdW-DF2 against r²SCAN+rVV10": {"on_each_member's_sign": {"agree": 4, "disagree": 0}, "on_each_pair's_order": {"agree": 6, "disagree": 0}, "mean_difference": 0.5, "mean_absolute_difference_as_percent_of_the_mean_size": 23.0, "mean_absolute_difference_in_changes_between_members_as_percent_of_their_mean_size": 4.2}, "ωB97M-V against r²SCAN+rVV10": {"on_each_member's_sign": {"agree": 3, "disagree": 0}, "on_each_pair's_order": {"agree": 3, "disagree": 0}, "mean_difference": -0.11, "mean_absolute_difference_as_percent_of_the_mean_size": 5.6, "mean_absolute_difference_in_changes_between_members_as_percent_of_their_mean_size": 14.9}, "RPBE against r²SCAN+rVV10": {"on_each_member's_sign": {"agree": 2, "disagree": 2}, "on_each_pair's_order": {"agree": 6, "disagree": 0}, "mean_difference": 2.09, "mean_absolute_difference_as_percent_of_the_mean_size": 96.0, "mean_absolute_difference_in_changes_between_members_as_percent_of_their_mean_size": 15.8}}}, {"quantity": "the reaction energy, in eV", "methods_and_checks": ["A model of a step in thermal atomic layer etching. Materials and reagents are varied systematically, so this pair needn't be a known or workable etch. A star marks what is bound to the surface. Each gas is the one written molecule, though some would condense or form dimers, as those of Al and Ga do strongly. Plane-wave PAW DFT on slabs in the DFT code, with no zero-point terms. A learned potential proposed the structures, r²SCAN+rVV10 converged them, and any other method is a single point on those. This sort of step hasn't been checked against measurements on surfaces. RPBE has no dispersion term, so can put a state that dispersion binds, as it does a large adsorbed molecule, far too high. The methods' agreement is therefore also counted without it. A search with twice the effort and another seed led DFT to a highest saddle or a product over 0.1 eV lower in 8 of 28 repeated cases (by up to 1.19 eV), and to another sort of outcome in 3. On bare oxides alone, it found a lower one in 4 of 7."], "members": [{"member": "acac", "note": "O* + Hacac → O–H* + acac*. acac is acetylacetonate. The gap all but closes on the way. Its own record lists a doubt.", "r²SCAN+rVV10": -3.22, "HSE06-D3(BJ)": -3.16, "rev-vdW-DF2": -2.56, "RPBE": -1.08, "ωB97M-V": -3.46}, {"member": "acnac", "note": "O* + Hacnac → O–H* + acnac*. acnac is 4-iminopent-2-en-2-olate. The surface after is in the lowest form that was found with the ligand on that atom, and not the path's own. The surface's own O may have changed sites or bonds in it. Its own record lists a doubt.", "r²SCAN+rVV10": -3.12, "rev-vdW-DF2": -2.51, "RPBE": -0.99, "HSE06-D3(BJ)": -3.1}, {"member": "hfac", "note": "O* + Hhfac → O–H* + hfac*. hfac is hexafluoroacetylacetonate. Its own record lists a doubt.", "r²SCAN+rVV10": -3.24, "HSE06-D3(BJ)": -3.05, "rev-vdW-DF2": -2.51, "RPBE": -0.92, "ωB97M-V": -3.42}, {"member": "tfac", "note": "O* + Htfac → O–H* + tfac*. tfac is trifluoroacetylacetonate. Its own record lists a doubt.", "r²SCAN+rVV10": -3.18, "HSE06-D3(BJ)": -3.07, "rev-vdW-DF2": -2.49, "RPBE": -0.95, "ωB97M-V": -3.41}], "agreement": {"margin": 0.03, "all methods but RPBE": {"on_each_member's_sign": {"agree": 4, "disagree": 0}, "on_each_pair's_order": {"agree": 2, "disagree": 1, "too_close_to_tell": 3}}, "all methods": {"on_each_member's_sign": {"agree": 4, "disagree": 0}, "on_each_pair's_order": {"agree": 2, "disagree": 2, "too_close_to_tell": 2}}, "HSE06-D3(BJ) against r²SCAN+rVV10": {"on_each_member's_sign": {"agree": 4, "disagree": 0}, "on_each_pair's_order": {"agree": 2, "disagree": 1, "too_close_to_tell": 3}, "mean_difference": 0.095, "mean_absolute_difference_as_percent_of_the_mean_size": 3.0, "mean_absolute_difference_in_changes_between_members_as_percent_of_their_mean_size": 140.0}, "rev-vdW-DF2 against r²SCAN+rVV10": {"on_each_member's_sign": {"agree": 4, "disagree": 0}, "on_each_pair's_order": {"agree": 2, "disagree": 0, "too_close_to_tell": 4}, "mean_difference": 0.673, "mean_absolute_difference_as_percent_of_the_mean_size": 21.1, "mean_absolute_difference_in_changes_between_members_as_percent_of_their_mean_size": 97.5}, "ωB97M-V against r²SCAN+rVV10": {"on_each_member's_sign": {"agree": 3, "disagree": 0}, "on_each_pair's_order": {"agree": 1, "disagree": 0, "too_close_to_tell": 2}, "mean_difference": -0.217, "mean_absolute_difference_as_percent_of_the_mean_size": 6.7, "mean_absolute_difference_in_changes_between_members_as_percent_of_their_mean_size": 100.0}, "RPBE against r²SCAN+rVV10": {"on_each_member's_sign": {"agree": 4, "disagree": 0}, "on_each_pair's_order": {"agree": 2, "disagree": 2, "too_close_to_tell": 2}, "mean_difference": 2.21, "mean_absolute_difference_as_percent_of_the_mean_size": 69.1, "mean_absolute_difference_in_changes_between_members_as_percent_of_their_mean_size": 165.0}}}]}